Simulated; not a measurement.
{"material": "P6₃mc CdBr₂(0001) [4H polytype] on R-3m CuInO₂(01-12)", "family": "junctions of semiconductors and insulators", "design": {"substrate": "CuInO2", "film": "CdBr2", "fit": 1}, "method": "One abrupt interface between two stoichiometric slabs in vacuum, at 0 K, with the film strained to the substrate. Indices are on the axes of each space group's standard setting. Each crystal was relaxed beforehand in r²SCAN+rVV10 in VASP. The learned potential PET-MAD ranked its faces and endings, and with D3 chose the arrangement, and but for magnetic metals and some other magnets set the film's thinning and inner displacements and each slab's far face, which DFT holds as they are. r²SCAN+rVV10 in our DFT code (PAW, 480 eV, dipole correction) relaxed up to 6 Å on each side of the interface, and the same atoms of each slab alone, for up to three pairs of endings. The values are those of the pair with the highest work of separation less the cost of its two cuts, which is the potential's less what the bare slabs gain in DFT. Band edges are those of the unstrained bulk crystals in HSE06, plus any spin–orbit shift from r²SCAN in VASP, lined up by the atoms' potentials in each slab's middle, and followed to the interface along any field there.", "check_against_measurements": {"summary": "The valence offsets were compared with published measurements on 103 pairs, whatever face was measured, and the conduction offsets on 40, many of them derived from measured gaps. They were 0.91 and 0.93 eV off (root mean square). Half of the valence offsets were within 0.38 eV, but 19 missed by over 1 eV, and the worst by 3.9 eV. Sorted afterwards, those with a face that is said to be made neutral by a partly filled plane, or with a warning of a field, did no better than predicting no change, and those with a gap of over 6 eV were about 1.2 eV off. The work and the dipole are unchecked. About a fifth of the library was added after this comparison: most of its magnets, ordered alloys and semimetals, every crystal of over 24 atoms, and those with Pr, Nd or a noble gas.", "properties": {"valence offset": {"bar": "missed, with a mean error in a change of 0.92 eV, against a bar of 0.35 and 1.76 for predicting no change", "least_change_taken_as_resolved": "0.95 eV"}, "conduction offset": {"bar": "missed, with a mean error in a change of 0.70 eV, against a bar of 0.35 and 1.42 for predicting no change", "least_change_taken_as_resolved": "0.95 eV"}}}, "known_limit": "Our DFT code often warns that a k-mesh, which is shifted off Γ, lacks the crystal's symmetry. For 107 bulk crystals with that warning, the HSE06 gaps were within 0.1 eV of VASP's. Its effect on the slabs is untested.", "warnings": ["Nothing tests how far the two crystals would react in time, or whether this interface could be grown. Other faces, endings or oxygen contents can give very different values."], "caution": "Some of these results are doubtful; see the notes after them.", "substrate": {"formula": "CuInO2", "space_group": "R-3m", "lattice_lengths_A": [3.299, 3.299, 17.358], "face": "(01-12)", "cells_in_the_ending": 1, "outer_planes_before_relaxing": "O, CuIn at 0.6 Å, O at 1.1 Å, O at 2.7 Å", "on_the_relaxed_bare_face": "each element's outermost atom lies at a depth of 0.0 Å for O, 0.6 Å for Cu and 0.6 Å for In", "hse06_gap_eV": 1.69, "r2scan_rvv10_gap_without_spin_orbit_coupling_eV": 0.66, "spin_orbit_coupling_included": true, "bare_ionisation_energy_eV": 5.67, "bare_electron_affinity_eV": 3.98}, "film": {"formula": "CdBr2", "space_group": "P6_3mc", "lattice_lengths_A": [3.99, 3.99, 12.612], "face": "(0001)", "cells_in_the_ending": 1, "outer_planes_before_relaxing": "Br, Cd at 1.6 Å", "on_the_relaxed_bare_face": "each element's outermost atom lies at a depth of 0.0 Å for Br and 1.6 Å for Cd", "note": "The lattice lengths are the unstrained crystal's, and the bare levels the strained film's.", "hse06_gap_eV": 3.89, "r2scan_rvv10_gap_without_spin_orbit_coupling_eV": 3.42, "spin_orbit_coupling_included": true, "bare_ionisation_energy_eV": 7.81, "bare_electron_affinity_eV": 3.92}, "fit": "3 cells of CdBr₂(0001) on 2 of CuInO₂(01-12), with [01-10] along [2-1-10], in 40.2 Å² and 108 atoms; the film is strained by +1.8% and −4.5% in the plane and +1.9% along its normal", "values": {"valence_offset_eV": -2.57, "conduction_offset_eV": -0.37, "work_of_separation_J_per_m2": 0.34, "shortest_distance_across_A": 3.1, "interface_dipole_eV": -0.43, "alignment": "staggered (type II), with the lower conduction edge in CdBr₂ and the higher valence edge in CuInO₂"}, "standard_errors": {}, "definitions": {"valence_offset_eV": "The film's valence edge less the substrate's.", "conduction_offset_eV": "The film's conduction edge less the substrate's.", "work_of_separation_J_per_m2": "The energy to part the interface into two relaxed slabs, with the film still strained.", "shortest_distance_across_A": "The shortest distance between an atom of the substrate and one of the film.", "interface_dipole_eV": "How far joining raises the film's levels against the substrate's, from where a common vacuum level puts them."}, "search": ["the learned potential PET-MAD, with D3's dispersion, relaxed 32 placings, and has a work of separation of 0.40 J/m² for this one", "CuInO₂ ends, before relaxing and in one cell of its face, in O, CuIn at 0.6 Å, O at 1.1 Å, O at 2.7 Å", "CdBr₂ ends, before relaxing and in one cell of its face, in Br, Cd at 1.6 Å", "this CdBr₂ is the 4H polytype, with four planes of anions to a repeat"], "other_endings": [], "bonding": "shortest distance across 3.10 Å (Br–O, the film's atom first); contacts within 1.17 times their covalent radii and 0.7 Å of both atoms' shortest: none", "structure": {"cell_A": [[-6.599, 0.0, 0.0], [-3.299, -6.091, 0.0], [0.0, 0.0, 61.44]], "symbols": "O Cu In O O Cu In O O Cu In O O Cu In O O Cu In O O Cu In O O Cu In O O Cu In O O Cu In O O Cu In O O Cu In O O Cu In O O Cu In O O Cu In O O Cu In O O Cu In O O Cu In O O Cu In O Br Cd Br Br Cd Br Br Cd Br Br Cd Br Br Cd Br Br Cd Br Br Cd Br Br Cd Br Br Cd Br Br Cd Br Br Cd Br Br Cd Br", "substrate_atoms": 72, "positions_from_the_learned_potential_A": [[-3.3, -5.45, 6.96], [-3.3, -1.09, 7.56], [-4.95, -4.32, 7.56], [-3.3, -2.88, 7.98], [-4.95, -4.5, 9.71], [-4.95, -0.14, 10.27], [-3.3, -3.17, 10.17], [-4.95, -1.89, 10.77], [-3.3, -3.62, 12.32], [-3.3, -5.36, 12.89], [-4.95, -2.32, 12.89], [-3.3, -1.01, 13.47], [-4.95, -2.73, 15.03], [-4.95, -4.47, 15.61], [-3.3, -1.42, 15.61], [-4.95, -0.12, 16.18], [-3.3, -1.83, 17.75], [-3.3, -3.57, 18.32], [-4.95, -0.53, 18.32], [-3.3, -5.31, 18.89], [-4.95, -0.94, 20.46], [-4.95, -2.68, 21.04], [-3.3, -5.73, 21.04], [-4.95, -4.42, 21.61], [-3.3, -0.05, 23.18], [-3.3, -1.79, 23.75], [-4.95, -4.83, 23.75], [-6.6, -3.53, 24.32], [-4.94, -5.26, 25.87], [-4.96, -0.91, 26.43], [-3.3, -3.96, 26.47], [-4.95, -2.66, 26.96], [-3.27, -4.3, 28.63], [-3.33, -0.01, 29.03], [-4.94, -2.93, 29.13], [-6.57, -1.73, 29.6], [-6.6, -5.45, 6.96], [-6.6, -1.09, 7.56], [-8.25, -4.32, 7.56], [-6.6, -2.88, 7.98], [-8.25, -4.5, 9.71], [-1.65, -0.14, 10.27], [-6.6, -3.17, 10.17], [-1.65, -1.89, 10.77], [-6.6, -3.62, 12.32], [-6.6, -5.36, 12.89], [-1.65, -2.32, 12.89], [-6.6, -1.01, 13.47], [-1.65, -2.73, 15.03], [-8.25, -4.47, 15.61], [-6.6, -1.42, 15.61], [-1.65, -0.12, 16.18], [-6.6, -1.83, 17.75], [-6.6, -3.57, 18.32], [-1.65, -0.53, 18.32], [-6.6, -5.31, 18.89], [-1.65, -0.94, 20.46], [-1.65, -2.68, 21.04], [-6.6, -5.73, 21.04], [-8.25, -4.42, 21.61], [-6.6, -0.05, 23.18], [-6.6, -1.79, 23.75], [-8.25, -4.83, 23.75], [-3.3, -3.53, 24.32], [-8.25, -5.27, 25.87], [-1.63, -0.91, 26.39], [-6.6, -3.98, 26.47], [-1.64, -2.65, 26.93], [-6.61, -4.31, 28.64], [-6.54, -0.01, 29.0], [-1.64, -2.85, 29.08], [-3.31, -1.73, 29.61], [-5.85, -5.91, 54.48], [-1.47, -1.85, 52.88], [-3.68, -1.85, 51.3], [-1.4, -1.84, 48.14], [-5.79, -5.91, 46.54], [-3.57, -1.84, 44.94], [-5.8, -5.91, 41.72], [-1.41, -1.85, 40.12], [-3.62, -1.85, 38.51], [-5.94, -1.85, 35.37], [-3.71, -5.89, 33.84], [-1.54, -1.84, 32.3], [-2.55, -3.88, 54.48], [-8.06, -5.91, 52.88], [-3.68, -5.91, 51.3], [-8.0, -5.9, 48.14], [-2.49, -3.88, 46.54], [-3.57, -5.91, 44.94], [-2.5, -3.88, 41.72], [-8.01, -5.91, 40.12], [-3.62, -5.91, 38.51], [-5.97, -5.87, 35.35], [-7.06, -3.87, 33.82], [-8.16, -5.86, 32.18], [-5.85, -1.85, 54.48], [-4.76, -3.88, 52.88], [-6.98, -3.88, 51.3], [-4.7, -3.87, 48.14], [-5.79, -1.85, 46.54], [-6.87, -3.88, 44.94], [-5.8, -1.85, 41.72], [-4.71, -3.88, 40.12], [-6.92, -3.88, 38.51], [-2.7, -3.86, 35.37], [-3.77, -1.81, 33.78], [-4.85, -3.86, 32.12]], "relaxed_positions_A": [[-3.3, -5.45, 6.96], [-3.3, -1.09, 7.56], [-4.95, -4.32, 7.56], [-3.3, -2.88, 7.98], [-4.95, -4.5, 9.71], [-4.95, -0.14, 10.27], [-3.3, -3.17, 10.17], [-4.95, -1.89, 10.77], [-3.3, -3.62, 12.32], [-3.3, -5.36, 12.89], [-4.95, -2.32, 12.89], [-3.3, -1.01, 13.47], [-4.95, -2.73, 15.03], [-4.95, -4.47, 15.61], [-3.3, -1.42, 15.61], [-4.95, -0.12, 16.18], [-3.3, -1.83, 17.75], [-3.3, -3.57, 18.32], [-4.95, -0.53, 18.32], [-3.3, -5.31, 18.89], [-4.95, -0.94, 20.46], [-4.95, -2.68, 21.04], [-3.3, -5.73, 21.04], [-4.95, -4.42, 21.61], [-3.3, -0.05, 23.18], [-3.3, -1.79, 23.75], [-4.95, -4.83, 23.75], [-6.6, -3.53, 24.32], [-4.95, -5.25, 25.88], [-4.95, -0.91, 26.4], [-3.3, -3.96, 26.46], [-4.95, -2.65, 26.95], [-3.28, -4.26, 28.66], [-3.31, 0.04, 29.08], [-4.94, -2.86, 29.1], [-6.58, -1.68, 29.64], [-6.6, -5.45, 6.96], [-6.6, -1.09, 7.56], [-8.25, -4.32, 7.56], [-6.6, -2.88, 7.98], [-8.25, -4.5, 9.71], [-1.65, -0.14, 10.27], [-6.6, -3.17, 10.17], [-1.65, -1.89, 10.77], [-6.6, -3.62, 12.32], [-6.6, -5.36, 12.89], [-1.65, -2.32, 12.89], [-6.6, -1.01, 13.47], [-1.65, -2.73, 15.03], [-8.25, -4.47, 15.61], [-6.6, -1.42, 15.61], [-1.65, -0.12, 16.18], [-6.6, -1.83, 17.75], [-6.6, -3.57, 18.32], [-1.65, -0.53, 18.32], [-6.6, -5.31, 18.89], [-1.65, -0.94, 20.46], [-1.65, -2.68, 21.04], [-6.6, -5.73, 21.04], [-8.25, -4.42, 21.61], [-6.6, -0.05, 23.18], [-6.6, -1.79, 23.75], [-8.25, -4.83, 23.75], [-3.3, -3.53, 24.32], [-8.25, -5.25, 25.89], [-1.64, -0.91, 26.37], [-6.59, -3.96, 26.47], [-1.64, -2.64, 26.93], [-6.6, -4.26, 28.66], [-6.57, 0.04, 29.06], [-1.64, -2.82, 29.07], [-3.3, -1.69, 29.65], [-5.88, -5.9, 54.52], [-1.49, -1.84, 52.92], [-3.71, -1.84, 51.33], [-1.42, -1.83, 48.18], [-5.81, -5.9, 46.58], [-3.6, -1.83, 44.98], [-5.83, -5.9, 41.76], [-1.44, -1.84, 40.15], [-3.65, -1.84, 38.55], [-5.95, -1.84, 35.4], [-3.73, -5.89, 33.82], [-1.54, -1.84, 32.3], [-2.58, -3.87, 54.52], [-8.09, -5.9, 52.92], [-3.71, -5.9, 51.33], [-8.02, -5.89, 48.18], [-2.51, -3.87, 46.58], [-3.6, -5.9, 44.98], [-2.53, -3.87, 41.76], [-8.04, -5.9, 40.15], [-3.65, -5.9, 38.55], [-5.97, -5.88, 35.38], [-7.07, -3.88, 33.83], [-8.16, -5.86, 32.18], [-5.88, -1.84, 54.52], [-4.79, -3.87, 52.92], [-7.01, -3.87, 51.33], [-4.72, -3.86, 48.18], [-5.81, -1.83, 46.58], [-6.9, -3.87, 44.98], [-5.83, -1.84, 41.76], [-4.74, -3.87, 40.15], [-6.95, -3.87, 38.55], [-2.72, -3.86, 35.4], [-3.79, -1.82, 33.76], [-4.86, -3.87, 32.14]], "largest_force_eV_per_A": 0.02}, "notes_on_the_results": {"warnings": ["The joined cell has rearranged, moving an atom of Cd in CdBr₂ by 2.1 Å, and another search could end elsewhere.", "Alone, the slab of CdBr₂ has rearranged, moving an atom of Cd by 2.1 Å, much as in the joined cell. Its bare levels are that slab's, and the work is measured against it."]}, "run_times": ["structure search with the learned potential PET-MAD and D3 (108 atoms): 150 s on 16 vCPUs (Intel Xeon).", "r²SCAN+rVV10 potentials and edges of a bulk crystal in our DFT code, 2 runs (4 to 6 atoms): 5 s each on 16 vCPUs (AMD EPYC).", "HSE06 band edges of a bulk crystal in our DFT code, 2 runs (4 to 6 atoms): 9 s each on 16 vCPUs (AMD EPYC).", "r²SCAN+rVV10 relaxation of a slab in our DFT code, 3 runs (36 to 108 atoms): 44 to 451 s each on 16 vCPUs (AMD EPYC, Intel Xeon).", "r²SCAN+rVV10 single point of a slab in our DFT code, 3 runs (36 to 108 atoms): 22 to 151 s each on 16 vCPUs (AMD EPYC, Intel Xeon)."]}